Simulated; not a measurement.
{"material": "amorphous Si₄₉La₄₂Ti₉ oxynitride with 36% N", "family": "silicate, aluminate and oxynitride glasses", "design": {"Al": 0, "Mg": 0, "Sr": 0, "La": 42, "Y": 0, "Sc": 0, "Ta": 0, "Ti": 9, "nitrogen": 36}, "nominal_atomic_percent": {"Si": 19.47, "La": 16.69, "Ti": 3.58, "O": 38.57, "N": 21.7}, "method": "One small cell of this glass, which a learned potential quenched from the melt. r²SCAN in the DFT code relaxed the atoms without spin, in a cell whose volume the potential had set, and HSE06 was run on the result. A gap lies between a cell's highest filled and lowest empty levels at Γ, so tail and defect states count. The formation energy is from the elements' crystals and O₂ and N₂ molecules, with no correction. The quench is many orders of magnitude faster than any real melt's, and the glass has no hydrogen or pores, so a deposited film may be denser or lighter. This composition may crystallise, unmix or lose nitrogen when it is really melted.", "check_against_measurements": "None of these values has been checked against measurements.", "atoms_in_the_cell": {"La": 13, "N": 17, "O": 30, "Si": 15, "Ti": 3}, "shows_crystalline_order": false, "formation_energy_ev_per_atom": -2.61, "r2scan_gap_ev": 2.252, "hse06_gap_ev": 3.224, "relaxation": {"converged": true, "steps": 9, "energy_change_ev": -0.2, "largest_force_left_ev_per_angstrom": 0.038}, "structure_from_the_learned_potential": {"cubic_cell_side_angstrom": 10.344, "positions_angstrom": {"La": [[5.939, 2.913, 0.559], [7.306, 7.59, 5.902], [6.164, 8.633, 9.319], [1.794, 1.421, 5.558], [1.331, 9.203, 2.546], [3.34, 8.127, 5.501], [0.449, 6.614, 7.541], [5.265, 3.073, 4.629], [4.376, 6.287, 1.963], [8.921, 3.525, 5.936], [4.137, 5.799, 8.283], [5.185, 9.828, 2.611], [10.229, 3.014, 2.433]], "N": [[6.307, 0.922, 4.386], [7.725, 6.884, 3.506], [9.529, 8.773, 7.981], [8.13, 1.273, 8.555], [0.848, 7.769, 10.175], [6.621, 10.217, 7.126], [4.121, 0.556, 6.29], [10.056, 7.109, 2.263], [8.524, 9.691, 5.317], [7.83, 3.734, 9.654], [2.113, 2.518, 0.404], [8.038, 9.904, 2.637], [1.007, 10.287, 9.731], [8.842, 1.758, 0.89], [8.984, 4.673, 3.518], [5.469, 8.785, 4.833], [8.693, 9.18, 0.281]], "O": [[10.105, 1.391, 6.577], [3.093, 0.051, 1.344], [2.425, 5.887, 6.152], [6.263, 4.56, 2.479], [3.885, 7.516, 10.11], [9.242, 6.001, 10.163], [1.725, 9.591, 4.717], [3.373, 4.973, 3.82], [1.045, 3.812, 4.908], [6.286, 7.989, 1.41], [6.442, 0.481, 0.656], [2.412, 7.981, 7.848], [5.236, 1.867, 8.528], [3.866, 4.569, 0.294], [5.297, 7.406, 7.325], [8.878, 1.844, 4.024], [1.974, 4.839, 8.884], [2.491, 1.631, 8.186], [8.648, 5.448, 7.65], [1.723, 1.548, 2.939], [1.196, 5.13, 1.001], [6.647, 6.172, 9.366], [0.084, 2.586, 9.144], [3.283, 8.04, 2.918], [6.802, 2.653, 6.576], [9.922, 6.685, 5.192], [3.383, 3.432, 5.935], [6.777, 4.884, 5.034], [4.303, 2.146, 2.268], [4.026, 9.97, 8.965]], "Si": [[10.092, 9.09, 9.587], [7.984, 0.455, 4.147], [2.262, 4.24, 0.013], [2.848, 1.621, 1.728], [8.031, 5.33, 9.195], [3.975, 0.896, 7.949], [7.347, 5.199, 3.529], [8.057, 0.276, 1.036], [5.65, 10.265, 5.672], [1.355, 1.574, 9.43], [8.843, 2.375, 9.619], [0.181, 6.475, 0.731], [9.435, 6.341, 3.689], [2.491, 4.585, 5.145], [6.696, 1.496, 7.712]], "Ti": [[8.924, 10.323, 7.034], [8.055, 8.102, 1.975], [2.593, 8.706, 9.479]]}}, "structure_relaxed_by_dft": {"cubic_cell_side_angstrom": 10.344, "positions_angstrom": {"La": [[5.96, 2.897, 0.548], [7.299, 7.622, 5.863], [6.184, 8.622, 9.278], [1.748, 1.443, 5.574], [1.287, 9.243, 2.596], [3.34, 8.16, 5.516], [0.436, 6.62, 7.518], [5.25, 3.079, 4.616], [4.304, 6.272, 1.984], [8.922, 3.541, 5.916], [4.148, 5.783, 8.243], [5.167, 9.828, 2.594], [10.208, 3.01, 2.401]], "N": [[6.302, 0.919, 4.383], [7.741, 6.89, 3.466], [9.516, 8.761, 7.988], [8.122, 1.278, 8.566], [0.874, 7.787, 10.177], [6.617, 10.214, 7.112], [4.106, 0.548, 6.278], [10.098, 7.113, 2.278], [8.549, 9.705, 5.325], [7.874, 3.739, 9.759], [2.12, 2.519, 0.408], [7.996, 9.909, 2.64], [1.007, 10.279, 9.695], [8.855, 1.714, 0.893], [8.964, 4.676, 3.482], [5.462, 8.781, 4.836], [8.697, 9.145, 0.299]], "O": [[10.047, 1.451, 6.577], [3.065, 0.048, 1.385], [2.432, 5.9, 6.155], [6.233, 4.567, 2.474], [3.89, 7.506, 10.121], [9.298, 5.985, 10.184], [1.728, 9.623, 4.732], [3.335, 4.999, 3.81], [1.034, 3.842, 4.939], [6.253, 7.966, 1.422], [6.442, 0.47, 0.651], [2.435, 7.938, 7.876], [5.228, 1.867, 8.519], [3.881, 4.558, 0.271], [5.292, 7.407, 7.323], [8.89, 1.821, 3.991], [1.969, 4.828, 8.873], [2.493, 1.632, 8.182], [8.724, 5.363, 7.684], [1.731, 1.591, 2.959], [1.263, 5.154, 1.015], [6.722, 6.18, 9.331], [0.09, 2.572, 9.158], [3.268, 8.039, 2.936], [6.796, 2.665, 6.584], [9.901, 6.652, 5.186], [3.398, 3.465, 5.914], [6.764, 4.918, 5.016], [4.298, 2.147, 2.278], [3.995, 9.954, 8.951]], "Si": [[10.096, 9.083, 9.594], [7.976, 0.449, 4.16], [2.277, 4.241, 10.34], [2.846, 1.621, 1.747], [8.091, 5.311, 9.219], [3.97, 0.89, 7.941], [7.329, 5.205, 3.507], [8.056, 0.251, 1.026], [5.633, 10.27, 5.666], [1.364, 1.561, 9.435], [8.856, 2.355, 9.63], [0.225, 6.492, 0.745], [9.441, 6.338, 3.669], [2.481, 4.602, 5.15], [6.702, 1.488, 7.707]], "Ti": [[8.918, 10.333, 7.042], [8.018, 8.125, 1.97], [2.598, 8.674, 9.484]]}}, "run_times": ["a learned potential's quench at 7 K/ps in LAMMPS, 4 melts to a run, 4 runs (398 to 400 atoms): 3,505 to 3,554 s each on 4 vCPUs (AMD EPYC).", "a learned potential's quench of 6 small cells in LAMMPS (78 atoms): 197 s on 4 vCPUs (AMD EPYC).", "r²SCAN relaxation, 6 runs (78 atoms): 33 to 71 s each on 16 vCPUs (AMD EPYC, Intel Xeon).", "r²SCAN single point, 6 runs (78 atoms): 9 to 15 s each on 16 vCPUs (AMD EPYC, Intel Xeon).", "HSE06 single point, 6 runs (78 atoms): 15 to 36 s each on 16 vCPUs (AMD EPYC, Intel Xeon)."]}